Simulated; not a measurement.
{"series": "Wet etching by H₂PO₄⁻, with 3 further water molecules: M(OH)₂(H₂O)–OM(OH)₂(H₂O)", "what_changes": "the element M", "about": "These values are gathered from the members' own records, and the series may have further members that aren't given here. A pair of members is compared in the methods that have both. The methods disagree on it if two put it in opposite orders, each by more than any stated margin, and it's otherwise too close to tell if one is within that margin. Signs are counted likewise. A percentage is null where the mean size is within the margin. Agreement between methods doesn't show that they're right.", "quantities": [{"quantity": "the free-energy barrier at 25 °C, in kJ/mol, as the largest rise from the separate reactants, their complex or an intermediate", "methods_and_checks": ["Each cluster is a free molecule, whose name gives the bond that breaks after a dash, or as atoms 1 and 2 of its SMILES, and one step's rate isn't a film's etch rate. The functionals' values are def2-TZVPD single points by PySCF 2.15.1, in SMD water unless another continuum is named, on B3LYP-D4's structures, which a learned potential proposed, and with B3LYP-D4's vibrations. Any CCSD(T) is Psi4 1.11's DLPNO, with MP2's correction to the basis limit and ωB97M-V's solvation. The separate reactants are the cluster alone, and the etchant with its waters, each at 1 mol/L but for water, which is pure. Every method's barrier is along the path whose top is the lowest found by ωB97M-V, though it may start from a minimum beside that path, and every method's highest free energy is on that same path, which needn't be the lowest by the other methods. These calculations missed their check against measurements. ωB97M-V's barriers are 13 kJ/mol (17%) off on average for molecules in water, and order 49 of 53 clearly different pairs rightly, but its differences are about as far off as the measured ones are large. Against films' etch rates it's 27 kJ/mol (30%) off for Si, Ge and their compounds, and 44 (54%) too low for metals' oxides. It orders only 24 of 35 clear pairs of films rightly, and wrongly makes nitride faster than silica in dilute HF, and Ge slower than Si in H₂O₂.", "A metal starts with at most four neighbours here, fewer than it has in many solids, and so may react far more easily than its film. Its levels include its uptake of water, which is taken to be fast, so they aren't like for like with a nonmetal's. It can take up only the case's own few waters, which it shares with any second metal, so it may still have too few."], "members": [{"member": "Al(OH)₂(H₂O)–OAl(OH)₂(H₂O)", "note": "Binding first. The cluster's form has OH(Al) and OH(Al)(Al) in place of the named form's O(Al)(Al) and OH₂(Al), since none was found that is clearly lower by ωB97M-V.", "ωB97M-V": 33.6, "PBE0-D3(BJ)": 22.5, "r²SCAN-D4": 29.8, "LC-ωPBE-D3(BJ)": 32.1, "ωB97M-V in C-PCM": 35.6}, {"member": "Ga(OH)₂(H₂O)–OGa(OH)₂(H₂O)", "note": "Binding first. The cluster's form has OH(Ga) and OH(Ga)(Ga) in place of the named form's O(Ga)(Ga) and OH₂(Ga), since none was found that is clearly lower by ωB97M-V.", "ωB97M-V": 22.2, "PBE0-D3(BJ)": 29.6, "r²SCAN-D4": 28.0, "LC-ωPBE-D3(BJ)": 27.8, "ωB97M-V in C-PCM": 22.8}, {"member": "In(OH)₂(H₂O)–OIn(OH)₂(H₂O)", "note": "Binding first. The cluster's form has OH(In) and OH(In)(In) in place of the named form's O(In)(In) and OH₂(In), since none was found that is clearly lower by ωB97M-V.", "ωB97M-V": 43.6, "PBE0-D3(BJ)": 39.2, "r²SCAN-D4": 42.5, "LC-ωPBE-D3(BJ)": 43.6, "ωB97M-V in C-PCM": 43.0}], "agreement": {"margin": 4.0, "all methods": {"on_each_member's_sign": {"agree": 3, "disagree": 0}, "on_each_pair's_order": {"agree": 2, "disagree": 1}}, "PBE0-D3(BJ) against ωB97M-V": {"on_each_member's_sign": {"agree": 3, "disagree": 0}, "on_each_pair's_order": {"agree": 2, "disagree": 1}, "mean_difference": -2.7, "mean_absolute_difference_as_percent_of_the_mean_size": 23.0, "mean_absolute_difference_in_changes_between_members_as_percent_of_their_mean_size": 86.4}, "r²SCAN-D4 against ωB97M-V": {"on_each_member's_sign": {"agree": 3, "disagree": 0}, "on_each_pair's_order": {"agree": 2, "disagree": 0, "too_close_to_tell": 1}, "mean_difference": 0.3, "mean_absolute_difference_as_percent_of_the_mean_size": 10.8, "mean_absolute_difference_in_changes_between_members_as_percent_of_their_mean_size": 44.9}, "LC-ωPBE-D3(BJ) against ωB97M-V": {"on_each_member's_sign": {"agree": 3, "disagree": 0}, "on_each_pair's_order": {"agree": 3, "disagree": 0}, "mean_difference": 1.37, "mean_absolute_difference_as_percent_of_the_mean_size": 7.1, "mean_absolute_difference_in_changes_between_members_as_percent_of_their_mean_size": 33.2}, "ωB97M-V in C-PCM against ωB97M-V": {"on_each_member's_sign": {"agree": 3, "disagree": 0}, "on_each_pair's_order": {"agree": 3, "disagree": 0}, "mean_difference": 0.667, "mean_absolute_difference_as_percent_of_the_mean_size": 3.2, "mean_absolute_difference_in_changes_between_members_as_percent_of_their_mean_size": 12.1}}}, {"quantity": "the path's highest free energy above the separate reactants at 25 °C, in kJ/mol", "methods_and_checks": ["Each cluster is a free molecule, whose name gives the bond that breaks after a dash, or as atoms 1 and 2 of its SMILES, and one step's rate isn't a film's etch rate. The functionals' values are def2-TZVPD single points by PySCF 2.15.1, in SMD water unless another continuum is named, on B3LYP-D4's structures, which a learned potential proposed, and with B3LYP-D4's vibrations. Any CCSD(T) is Psi4 1.11's DLPNO, with MP2's correction to the basis limit and ωB97M-V's solvation. The separate reactants are the cluster alone, and the etchant with its waters, each at 1 mol/L but for water, which is pure. Every method's barrier is along the path whose top is the lowest found by ωB97M-V, though it may start from a minimum beside that path, and every method's highest free energy is on that same path, which needn't be the lowest by the other methods. These calculations missed their check against measurements. ωB97M-V's barriers are 13 kJ/mol (17%) off on average for molecules in water, and order 49 of 53 clearly different pairs rightly, but its differences are about as far off as the measured ones are large. Against films' etch rates it's 27 kJ/mol (30%) off for Si, Ge and their compounds, and 44 (54%) too low for metals' oxides. It orders only 24 of 35 clear pairs of films rightly, and wrongly makes nitride faster than silica in dilute HF, and Ge slower than Si in H₂O₂.", "A metal starts with at most four neighbours here, fewer than it has in many solids, and so may react far more easily than its film. Its levels include its uptake of water, which is taken to be fast, so they aren't like for like with a nonmetal's. It can take up only the case's own few waters, which it shares with any second metal, so it may still have too few."], "members": [{"member": "Al(OH)₂(H₂O)–OAl(OH)₂(H₂O)", "ωB97M-V": -10.2, "PBE0-D3(BJ)": -8.4, "r²SCAN-D4": -19.6, "LC-ωPBE-D3(BJ)": -9.6, "ωB97M-V in C-PCM": -33.2}, {"member": "Ga(OH)₂(H₂O)–OGa(OH)₂(H₂O)", "ωB97M-V": 3.3, "PBE0-D3(BJ)": -0.6, "r²SCAN-D4": -6.1, "LC-ωPBE-D3(BJ)": 5.3, "ωB97M-V in C-PCM": -16.6}, {"member": "In(OH)₂(H₂O)–OIn(OH)₂(H₂O)", "ωB97M-V": -56.3, "PBE0-D3(BJ)": -40.6, "r²SCAN-D4": -69.9, "LC-ωPBE-D3(BJ)": -50.1, "ωB97M-V in C-PCM": -80.1}], "agreement": {"margin": 4.0, "all methods": {"on_each_member's_sign": {"agree": 2, "disagree": 1}, "on_each_pair's_order": {"agree": 3, "disagree": 0}}, "PBE0-D3(BJ) against ωB97M-V": {"on_each_member's_sign": {"agree": 2, "disagree": 0, "too_close_to_tell": 1}, "on_each_pair's_order": {"agree": 3, "disagree": 0}, "mean_difference": 4.53, "mean_absolute_difference_as_percent_of_the_mean_size": 30.7, "mean_absolute_difference_in_changes_between_members_as_percent_of_their_mean_size": 32.9}, "r²SCAN-D4 against ωB97M-V": {"on_each_member's_sign": {"agree": 2, "disagree": 0, "too_close_to_tell": 1}, "on_each_pair's_order": {"agree": 3, "disagree": 0}, "mean_difference": -10.8, "mean_absolute_difference_as_percent_of_the_mean_size": 46.4, "mean_absolute_difference_in_changes_between_members_as_percent_of_their_mean_size": 7.0}, "LC-ωPBE-D3(BJ) against ωB97M-V": {"on_each_member's_sign": {"agree": 2, "disagree": 0, "too_close_to_tell": 1}, "on_each_pair's_order": {"agree": 3, "disagree": 0}, "mean_difference": 2.93, "mean_absolute_difference_as_percent_of_the_mean_size": 12.6, "mean_absolute_difference_in_changes_between_members_as_percent_of_their_mean_size": 9.4}, "ωB97M-V in C-PCM against ωB97M-V": {"on_each_member's_sign": {"agree": 2, "disagree": 0, "too_close_to_tell": 1}, "on_each_pair's_order": {"agree": 3, "disagree": 0}, "mean_difference": -22.2, "mean_absolute_difference_as_percent_of_the_mean_size": 95.6, "mean_absolute_difference_in_changes_between_members_as_percent_of_their_mean_size": 6.5}}}]}